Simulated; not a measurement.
{"film": "amorphous InGaZnO₄", "defect": "one added Cl", "series": "Added Cl atoms in amorphous InGaZnO₄, from site to site", "method": "Plane-wave PAW DFT in our DFT code, at the one k-point (¼, ¼, ¼) and at the film's own fixed lattice. r²SCAN found the structures, with the middle of a smooth cutoff at 330 eV in the searches and then at 540 eV. HSE06, DD-PBE0 and HISS are single points at those structures, at 510 eV. DD-PBE0 has 1/ε∞ = 0.276 of exact exchange, by the film's calculated ε∞, and HISS is a double range-separated hybrid. An even number of electrons was relaxed without spin, and then tested for a lower magnetic state in r²SCAN, but not in the hybrids. \"HSE06, relaxed\" is no single point, but has each structure converged again in HSE06. At each charge DFT relaxed starting structures about the site. Where a first round of those gave a form of the wanted sort, with an even number of electrons, a learned potential proposed more. The lowest form of that sort was taken, which needn't be the lowest in the cell. Where hops were searched, it then settled, step by step, into any lower minimum that it reaches with its charge kept, either over less than 0.2 eV or, if that minimum is no hop away, by a way no higher than its lowest hop. The film wasn't annealed about it. Only the ion Cl⁻ was searched, between the film's atoms or in the place of an O that it pushes out. The first starts lay within about 3.5 Å of the chosen O, and were followed wherever they relaxed to. A hop moves the defect by over 1.5 Å, or changes which anions are bonded to each other. It keeps its charge all the way, and in r²SCAN has a barrier back of at least 0.15 eV. Ways on which the charge leaves for a band weren't aimed at, and don't count. A move of under 2.5 Å counts only if the ion both loses a metal and gains one. Changing places with an O was hardly searched. A hop may only cross the void that it's in, and leaving that can take several times as much, so the lowest doesn't show how mobile it is. A hop's barrier is r²SCAN's highest saddle over the start, with no zero-point energy or correction for images. Where it has several, those within 0.1 eV of that one were tested too, and some lower ones, as where its prefactor is large. Its rate adds the waiting time over any of them that lengthens the wait by a quarter or more in some method. An untested one may still be the slowest. A rate is along that one way, and counts no time in any minimum but the start. A hop's end may fall further. A single hop may be undone, so these aren't the activation energies of diffusion. Climbing-image nudged elastic bands (NEBs) ran towards the likeliest neighbouring minima. A saddle was sought at each hump, and any that converged was relaxed down both sides, until saddles, or NEBs with no hump, joined the two ends, or a few rounds had run. The lowest hops found are given, with each sort of end in turn. Rates are from harmonic transition-state theory with quantum modes and no thermal expansion, times Skodje and Truhlar's tunnelling factor for a parabolic barrier. A prefactor is one saddle's rate divided by exp(−barrier/kT), so it includes the zero-point energy, which the barrier leaves out. Every method's rate has r²SCAN's prefactor, in which any other mode within 15 cm⁻¹ of zero counts as 15. The modes are the whole cell's, at the lower cutoff. Structures and charges are r²SCAN's. A way that was still unjoined after a few rounds of NEBs was dropped, unless those put it under every joined hop, in which case more were run. In, Ga and Zn count as bonded to O, F or N within 2.65, 2.35 and 2.5 Å, and to Cl within 0.35 more. Two anions are bonded within 2.1 Å, or 2.3 with Cl. A metal's count of O leaves out an added O₂. Its bond to O is broken or made if it passes that length by 0.15 Å on both sides.", "film's_making": "The film is modelled by 8 cubic, periodic and stoichiometric cells of 168 atoms, with no surface and no hydrogen of their own. A learned potential cooled each from a melt, at 10 K/ps from 1,900 to 700 K, at no pressure. r²SCAN relaxed the cells to zero pressure, though a cube keeps a shear stress of about 1 GPa, and aged them: it put a vacancy (neutral, and +2) or a proton at each O, or a hydride beside each metal atom, relaxed, undid that and relaxed again, and kept any form that was over 0.04 eV lower with no O–O or metal–metal bond. A wider search can still find lower ones. A sputtered or ALD film isn't made so, and its structure may differ.", "known_errors": "At 14 sites of seven such defects in two compositions, r²SCAN's search was repeated with about twice the starts and paths. Two, of F and Cl in an O's place, found lower starts and hadn't ended. Of the others' 14 lowest barriers, eight stayed within 0.05 eV, and six fell, by 3 to 23%, so a lower hop is often missed. Converged again in cells four times as large, in r²SCAN at the lower cutoff, 13 barriers moved by 0.06 eV (root mean square; 4% of their mean), and one of them by about 20%. Another, which moves 26 atoms, didn't converge there. At the same structures, 94 r²SCAN barriers, none of them O₂'s, differed in VASP by 0.05 eV (root mean square; 4% of their mean), and the oxide ion's by 9%. Against the RPA at the same structures, 131 barriers of F, Cl, N₂ and the oxide ion differed by 8% in r²SCAN, 4% in HSE06, 5% in DD-PBE0 and 14% in HISS (root mean squares, over their mean of 1.3 eV). These defects' prefactors weren't tested, and nor was the harmonic approximation.", "lab_check": "We know of no measured barrier or rate that is surely this defect's, so these values are unchecked.", "cell": {"atoms": "In24 Ga24 Zn24 O96", "side_Å": 12.93, "film's_density_g/cm³": 5.84}, "site": "cell 1, site 81, an O that was chosen at random, apart from its cell's others", "charges": [{"charge": "−1", "start": {"it_is": "a chloride ion", "its_anions": [{"atom": "Cl", "its_metals_(and_how_many_O_each_has)": "Zn at 2.30 Å (3 O), Zn at 2.51 Å (4 O), Zn at 2.68 Å (4 O)", "Bader_charge_e": -0.68}]}, "search": "21 relaxations at neighbouring places, 34 NEBs and 34 saddles, some of which may be the same", "hops": [{"hop": "Cl moves to another place", "its_move_Å": 3.82, "its_metals": {"kept": "none", "lost": "Zn3", "gained": "InZn2"}, "saddles_on_the_way": 1, "film's_change": {"furthest_move": "Cl by 3.82 Å", "move_over_0.5_Å": "1 Cl and 4 O", "bonds_broken": "1 In–O"}, "saddle": {"its_unstable_mode_moves_most": "Cl", "its_anions": [{"atom": "Cl", "its_metals_(and_how_many_O_each_has)": "Zn at 2.32 Å (4 O), Zn at 2.33 Å (4 O), In at 2.68 Å (6 O)", "Bader_charge_e": -0.66}], "atoms_within_3.5_Å_of_the_moving_Cl_xyz": "Cl 0.00 0.00 0.00; Zn -0.37 1.81 -1.40; Zn -2.07 0.21 1.06; In 2.43 -1.06 0.39; O -1.85 1.98 0.05; O 2.37 -0.07 -1.60; O 1.09 -1.18 2.37; O 1.05 -2.70 0.13; Ga -0.02 -2.43 1.66; O -1.82 -1.88 1.41; O -0.19 0.48 -2.96; Zn -1.39 -0.98 -2.84; O 1.23 2.91 -1.49", "imaginary_wavenumber_cm⁻¹": 89}, "end": {"it_is": "a chloride ion", "its_anions": [{"atom": "Cl", "its_metals_(and_how_many_O_each_has)": "Zn at 2.43 Å (4 O), Zn at 2.46 Å (4 O), In at 2.85 Å (6 O)", "Bader_charge_e": -0.7}]}, "end_over_the_start_eV": {"r²SCAN": 0.3, "HSE06": 0.23, "DD-PBE0": 0.22, "HISS": 0.16, "HSE06, relaxed": 0.24}, "barrier_eV": {"r²SCAN": 1.08, "HSE06": 0.97, "DD-PBE0": 0.95, "HISS": 0.83, "HSE06, relaxed": 0.97}, "barrier's_range_across_methods": {"eV": 0.25, "percent_of_their_mean": 26}, "zero-point_change_eV": 0.05, "rates": {"100 °C": {"prefactor_THz": 0.32, "log10_of_the_rate_per_second": {"r²SCAN": -3.0, "HSE06": -1.5, "DD-PBE0": -1.3, "HISS": 0.3, "HSE06, relaxed": -1.6}, "range_in_decades": 3.3}, "250 °C": {"prefactor_THz": 0.42, "log10_of_the_rate_per_second": {"r²SCAN": 1.3, "HSE06": 2.3, "DD-PBE0": 2.5, "HISS": 3.6, "HSE06, relaxed": 2.3}, "range_in_decades": 2.4}, "400 °C": {"prefactor_THz": 0.47, "log10_of_the_rate_per_second": {"r²SCAN": 3.6, "HSE06": 4.4, "DD-PBE0": 4.6, "HISS": 5.5, "HSE06, relaxed": 4.4}, "range_in_decades": 1.8}}}, {"hop": "Cl moves to another place", "its_move_Å": 3.07, "its_metals": {"kept": "Zn", "lost": "Zn2", "gained": "InZn2"}, "saddles_on_the_way": 2, "film's_change": {"furthest_move": "Cl by 3.07 Å", "move_over_0.5_Å": "1 Cl, 4 O and 1 Zn", "bonds_broken": "2 In–O and 3 Zn–O", "bonds_made": "1 Ga–O and 2 Zn–O"}, "saddle": {"its_unstable_mode_moves_most": "Cl", "its_anions": [{"atom": "Cl", "its_metals_(and_how_many_O_each_has)": "Zn at 2.31 Å (3 O), Zn at 2.44 Å (4 O), Zn at 2.74 Å (4 O)", "Bader_charge_e": -0.68}], "atoms_within_3.5_Å_of_the_moving_Cl_xyz": "Cl 0.00 0.00 0.00; Zn 1.88 0.49 1.25; Zn -0.79 1.45 -1.80; Zn -2.36 -1.04 -0.94; O 0.79 -2.23 1.57; O -2.55 0.92 -0.87; O -0.67 -0.22 -2.87; O 2.19 2.03 0.26; Ga -0.76 -2.91 0.89; O 0.92 0.50 2.98; In -2.56 1.90 0.93; O -1.60 -2.82 -0.73; Zn 2.72 1.48 -1.51; O -1.78 -2.03 2.19", "imaginary_wavenumber_cm⁻¹": 63}, "end": {"it_is": "a chloride ion", "its_anions": [{"atom": "Cl", "its_metals_(and_how_many_O_each_has)": "Zn at 2.36 Å (3 O), Zn at 2.47 Å (4 O), Zn at 2.54 Å (4 O), In at 2.61 Å (4 O)", "Bader_charge_e": -0.65}]}, "end_over_the_start_eV": {"r²SCAN": 1.29, "HSE06": 1.24, "DD-PBE0": 1.24, "HISS": 1.24, "HSE06, relaxed": 1.23}, "barrier_eV": {"r²SCAN": 1.44, "HSE06": 1.47, "DD-PBE0": 1.49, "HISS": 1.61, "HSE06, relaxed": 1.48}, "barrier's_range_across_methods": {"eV": 0.17, "percent_of_their_mean": 11}, "zero-point_change_eV": -0.03, "other_saddles_that_slow_it": [{"over_r²SCAN's_highest_eV": {"r²SCAN": -0.02, "HSE06": -0.04, "DD-PBE0": -0.04, "HISS": -0.04}, "imaginary_wavenumber_cm⁻¹": 87, "zero-point_change_eV": -0.03, "prefactor_THz": {"100 °C": 29.0, "250 °C": 26.0, "400 °C": 25.0}}], "rates": {"100 °C": {"prefactor_THz": 19.0, "log10_of_the_rate_per_second": {"r²SCAN": -6.3, "HSE06": -6.7, "DD-PBE0": -6.9, "HISS": -8.5, "HSE06, relaxed": -6.7}, "range_in_decades": 2.2}, "250 °C": {"prefactor_THz": 18.0, "log10_of_the_rate_per_second": {"r²SCAN": -0.8, "HSE06": -1.0, "DD-PBE0": -1.2, "HISS": -2.3, "HSE06, relaxed": -1.1}, "range_in_decades": 1.5}, "400 °C": {"prefactor_THz": 17.0, "log10_of_the_rate_per_second": {"r²SCAN": 2.3, "HSE06": 2.1, "DD-PBE0": 1.9, "HISS": 1.1, "HSE06, relaxed": 2.1}, "range_in_decades": 1.2}}, "notes": ["Its rates count the other saddle given too, while the barrier and the prefactor beside them are those of r²SCAN's highest alone. A height over it is from single points at both saddles, as the search left them, with spin tested only at a narrow gap. Relaxed HSE06 takes HSE06's."]}], "barriers_of_the_other_hops_that_were_found,_in_r²SCAN_at_the_lower_cutoff_eV": [2.04, 2.13, 2.45], "notes": ["r²SCAN's search also met a minimum 0.10 eV under the start, with the defect 4.7 Å away and 15 of the atoms moved by over 0.5 Å. That may be a gain of the film's own."]}], "note_on_the_runs": "A run of rough relaxations has up to four, with the time of all and the steps of the longest.", "run_times": ["rough r²SCAN relaxations of a search, in our DFT code, 6 runs (169 atoms): 318 to 2,169 s each on 4 vCPUs (AMD EPYC, Intel Xeon).", "rough r²SCAN bands, with their saddles and descents, in our DFT code, 34 runs (169 atoms): 428 to 8,893 s each on 4 vCPUs (AMD EPYC, Intel Xeon).", "r²SCAN saddle search and single point, in our DFT code, 2 runs (169 atoms): 298 to 655 s each on 8 vCPUs (AMD EPYC, Intel Xeon).", "single points in HSE06, DD-PBE0, HISS, with the search for lower states, in our DFT code, 4 runs (169 atoms): 45 to 52 s each on one H100.", "HSE06 saddle search and single point, in our DFT code, 2 runs (169 atoms): 31 to 39 s each on one H100.", "r²SCAN relaxation and single point, in our DFT code, 2 runs (169 atoms): 246 to 684 s each on 8 vCPUs (AMD EPYC, Intel Xeon).", "HSE06 relaxation and single point, in our DFT code, 2 runs (169 atoms): 28 to 29 s each on one H100.", "the whole cell's rough r²SCAN force constants, by finite differences, in our DFT code, 4 runs (169 atoms): 192 to 212 s each on one H100.", "single points in r²SCAN, HSE06, DD-PBE0, HISS, with the search for lower states, in our DFT code, 2 runs (169 atoms): 45 to 50 s each on one H100."]}